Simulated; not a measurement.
{"reaction": "TaBr5 + Zn(C2H5)2 → Ta(C2H5)Br4 + Zn(C2H5)Br", "what": "Exchange of ligands in the gas: Br on Ta changes places with C2H5 on the Zn of Zn(C2H5)2.", "about": "One reaction of two uncharged molecules in the gas. The first is a precursor for atomic layer or chemical vapour deposition, a fragment of one or the product of its earlier exchanges, and the other a co-reactant, etchant, by-product or radical that it may meet. Such reactions run where doses overlap, and are only analogues of those on a surface. The reaction was listed by rule, so the same pair may react faster in another way, and its molecules may never have been made. Each is taken as a monomer, though some, such as BH3 and many of Al's, dimerise. Formulas show which atoms are joined, and no multiple bonds.", "method": {"program": "PySCF 2.15.1, in Gaussian basis sets with density fitting. Elements beyond Kr have scalar-relativistic core potentials, and lighter ones no relativity.", "search": "The learned potential OrbMol-v2 searched each molecule's shapes, conformers and spins. It sought the path from random guesses with the bonds half made, and by drawing the free molecules together, and followed each saddle down on both sides. Isomers of one complex are taken to interconvert freely.", "structures": "The lowest few forms of each molecule and the lowest path's saddles were relaxed in ωB97X-D3(BJ), in def2-TZVP with def2-SVP on C and H. So were that path's intermediates, and the reactants' complex and the deepest one where the potential binds them by over 34 kJ/mol, in one whole spin. That functional also gave the harmonic vibrations (by finite differences), the dipoles, the Mayer bond orders and the Hirshfeld charges, whose free atoms are spherical, spin-restricted Hartree–Fock ones.", "energies": "Single points on those structures in def2-TZVPD, with no counterpoise correction. ωB97M-V is the main method, and each molecule has the spin that is lowest in it. Open shells are unrestricted, and so is a singlet saddle, pair's complex or molecule with a partly filled d shell, where ωB97X-D3(BJ) finds that lower. Those states were tested for stability only in that functional, from which the others start. The d⁰ molecules of Cr, Ru and Os were tested too, unless a doubt says otherwise, but are taken as open shells only where all four functionals prefer that by 8 kJ/mol or more, since exact exchange favours it. Other singlet molecules are restricted and untested. r²SCAN has no exact exchange, and usually puts barriers too low. Spin–orbit coupling is left out, but for the levels of free O, OH and halogen atoms, which are from separate first-order PBE0 runs in our DFT code.", "CCSD(T)": "On restricted Hartree–Fock orbitals with a frozen core, in def2-TZVPP, plus MP2's change on going to def2-QZVPP. It isn't extrapolated to a complete basis. Transition metals' outer s and p shells, and the d shells of Ga to Br and In to I, are correlated in these valence bases with no counterpoise correction, which overbinds their saddles and complexes (by up to 26 kJ/mol, or 39%, in a few tests in MP2).", "thermal_terms": "Ideal gases at 1 bar, of rigid rotors with unscaled harmonic vibrations, each in one conformer. The entropy of modes under about 100 cm⁻¹ is damped by Grimme's formula. All the methods share these terms.", "rates": "Transition-state theory from the free reactants over each saddle, with Eckart's tunnelling. That is in series with their meeting, as hard spheres 5 Å across, and with the products' parting, by detailed balance with such a meeting (or for a single product, with its falling apart at kT/h). They're forward rates, in the limit of high pressure, with any complex in a steady state. An error of 10 kJ/mol changes one eightfold at 300 °C. The shared entropies' error can be tenfold too, and isn't in the spread."}, "known_errors": ["Against measurements on small molecules, ωB97M-V missed three of our five marks. Its reaction enthalpies are off by 7 kJ/mol on average (8%) in 27 cases with no transition metal, which passed, and by 20 (24%) in 14 with one, which missed. Its 16 rates of abstraction are off threefold on average, which passed. Its 12 other rates are off twentyfold, and their changes between like cases by 106%, which missed. The worst are its only two of transition metals: Ti(NMe2)4 with NH3 is ten million times too slow, for no known reason, and Fe(CO)4 with H2, which changes spin, 20,000 times too fast. Its 20 activation energies are off by 7 kJ/mol (42%), which missed. In that order CCSD(T), which lacks that Ti case, is off by 6%, 16%, elevenfold, eightfold and 21%. Four more cases have no calculated rate. Nearly all the rates are of silanes and germanes, and none is of Mo, W, Ru, Rh or Ir, nor of an exchange between centres, a silylation, an addition to an oxo or a transfer of O.", "In 47 random cases with a rate, most of them small, a separate search from other random starts gave one over ten times higher in 1 (2%), by 300,000 times, and over ten times lower in 2.", "DFT refines only the potential's lowest saddle for a stage, unless that fails. "], "molecules": {"TaBr5": {"spin": "singlet", "reacting_bonds": ["Ta–Br 2.46 Å, order 1.15"], "charges_e": ["Ta +0.48"], "dipole_D": 0.01, "symmetry_number": 6}, "Zn(C2H5)2": {"spin": "singlet", "reacting_bonds": ["Zn–C 1.96 Å, order 0.97"], "charges_e": ["Zn +0.48"], "dipole_D": 0.13, "symmetry_number": 2}, "Ta(C2H5)Br4": {"spin": "singlet", "reacting_bonds": ["Ta–C 2.14 Å, order 1.08"], "charges_e": ["Ta +0.53"], "dipole_D": 1.74, "symmetry_number": 1}, "Zn(C2H5)Br": {"spin": "singlet", "reacting_bonds": ["Zn–Br 2.24 Å, order 1.04"], "charges_e": ["Zn +0.48"], "dipole_D": 2.51, "symmetry_number": 1}}, "reaction_enthalpy_at_298_K_kJ_mol": {"ωB97M-V": -63.7, "PW6B95-D3(BJ)": -55.8, "PBE0-D3(BJ)": -57.0, "r²SCAN-D4": -52.4, "CCSD(T)": -56.5, "range": "11.3 kJ/mol, 20% of their mean size", "signs": "agree"}, "of_which_zero_point_kJ_mol": 2.7, "reaction_entropy_at_298_K_J_mol_K": 3.8, "ωB97M-V_reaction_free_energy_at_1_bar_kJ_mol": {"100 °C": -65.3, "200 °C": -65.9, "300 °C": -66.6, "400 °C": -67.4}, "paths": [{"whole_spin": "singlet", "tries": 80, "path": "The lowest found. A lower one may exist.", "stages": [{"no_barrier": "On the potential the free reactants can fall together into the products' complex with no barrier. ωB97X-D3(BJ) single points at 24 places on that approach, from +4 to -136 kJ/mol over those molecules in their lowest spins, show none over 4 kJ/mol, though one between two of them wouldn't show, and that functional and basis tend to bind more than ωB97M-V does."}], "lowest_complexes_found": [{"what": "the products' complex", "enthalpy_over_the_free_reactants_at_298_K_kJ_mol": {"ωB97M-V": -123.1, "PW6B95-D3(BJ)": -123.1, "PBE0-D3(BJ)": -115.1, "r²SCAN-D4": -104.8, "range": "18.3 kJ/mol, 16% of their mean size", "signs": "agree"}, "entropy_at_298_K_J_mol_K": -171.4, "parting": ["Ta–Br 2.64 Å, order 0.72", "Zn–C 4.50 Å, order 0.00"], "forming": ["Ta–C 2.13 Å, order 1.13", "Zn–Br 2.52 Å, order 0.45"], "other_bonds_between_the_two": ["Br–Zn 2.54 Å, order 0.41", "Br–Zn 2.57 Å, order 0.36"], "charge_on_the_first_reactants_atoms_e": -0.05}]}], "rates": {"no_saddle": "The methods enter only by the reaction's free energy, so their agreement says nothing of the rate's error.", "°C": [100, 200, 300, 400], "log10_rate_constant_cm3_per_molecule_and_s": {"hard spheres": [-9.7, -9.6, -9.6, -9.5]}, "ωB97M-V_log10_chance_per_collision": [0.0, 0.0, 0.0, 0.0], "ωB97M-V_limited_at_300_°C_by": "the reactants' meeting, so this is only a ceiling, and the need to line up can make the real rate far lower"}, "run_times": ["search over shapes, conformers and spins, with the learned potential OrbMol-v2, 4 runs (6 to 15 atoms): 22 to 54 s each on 4 vCPUs (AMD EPYC).", "ωB97X-D3(BJ) relaxations and vibrations, and single points in four functionals, in PySCF, 3 runs (6 to 15 atoms): 303 to 1,837 s each on 8 vCPUs (AMD EPYC).", "ωB97X-D3(BJ) relaxations and vibrations, and single points in four functionals, in PySCF (9 atoms): 320 s on 4 vCPUs (AMD EPYC).", "search for a reaction's path, with the learned potential OrbMol-v2 (21 atoms): 706 s on 16 vCPUs (AMD EPYC).", "ωB97X-D3(BJ) single points along a path, in PySCF (21 atoms): 1,491 s on 32 vCPUs (AMD EPYC).", "ωB97X-D3(BJ) relaxation of a complex, its vibrations, and single points in four functionals, in PySCF (21 atoms): 4,682 s on 32 vCPUs (AMD EPYC).", "CCSD(T) in a triple-zeta basis, and MP2 in that and a quadruple-zeta one, in PySCF, 2 runs (6 to 12 atoms): 2,667 to 5,040 s each on 32 vCPUs (AMD EPYC).", "CCSD(T) in a triple-zeta basis, and MP2 in that and a quadruple-zeta one, in PySCF, 2 runs (9 to 15 atoms): 474 to 1,568 s each on 16 vCPUs (AMD EPYC, Intel Xeon)."]}